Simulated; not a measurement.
{"material": "Pm-3m HfIr₃(100) on P-3m1 ZrSe₂(0001)", "family": "metals on semiconductors and insulators", "design": {"substrate": "ZrSe2", "film": "HfIr3", "fit": 1}, "method": "One abrupt interface between two stoichiometric slabs in vacuum, at 0 K, with the film strained to the substrate. Indices are on the axes of each space group's standard setting. Each crystal was relaxed beforehand in r²SCAN+rVV10 in VASP. The learned potential PET-MAD ranked its faces and endings, and with D3 chose the arrangement, and but for magnetic metals and some other magnets set the film's thinning and inner displacements and each slab's far face, which DFT holds as they are. r²SCAN+rVV10 in our DFT code (PAW, 480 eV, dipole correction) relaxed up to 6 Å on each side of the interface, and the same atoms of each slab alone, for up to three pairs of endings. The values are those of the pair with the highest work of separation less the cost of its two cuts, which is the potential's less what the bare slabs gain in DFT. Band edges are those of the unstrained bulk crystals in HSE06, plus any spin–orbit shift from r²SCAN in VASP, lined up by the atoms' potentials in each slab's middle, and followed to the interface along any field there.", "check_against_measurements": {"summary": "The barriers were compared with published measurements on 249 pairs, whatever face was measured and with a pair's two barriers related by its measured gap, and were 0.45 eV off for electrons and 0.53 for holes (root mean square), with the largest misses on wide gaps. Their differences between two substrates under one metal beat predicting none, though for electrons only narrowly without the gaps of over 5 eV, but those between two metals on one substrate didn't: they were 0.44 eV off against 0.38, though 70% of those measured at 0.2 eV or more had the right sign. The works were compared with those of 62 pairs, mostly from liquid drops on ceramics or glass and then raised by 28% (the median by which the solid metals' calculated surface energies exceed their liquids' measured surface tensions), and were 0.76 J/m² too high on average, most of all on nitrides, SiC and diamond, and their differences were worse than predicting none (1.04 against 0.54 J/m²). The dipole is unchecked. Where two metals' barriers were calculated to differ by 0.65 eV or more, the measured difference was typically a third of that, so a ranking of metals is the calculation's, and may not hold in real contacts. The 25 electron barriers that were calculated at 0.6 eV or less, with 1.5 eV or more for holes, were 0.5 eV too low on average. About a fifth of the library was added after this comparison: most of its magnets, ordered alloys and semimetals, every crystal of over 24 atoms, and those with Pr, Nd or a noble gas. Eleven electron barriers with those metals, seven of them Cr's, were then 0.77 eV off, or 0.43 without Cr on BN, which was 2.2 eV too low. Three more were stopped unfinished.", "properties": {"electron barrier": {"bar": "missed, with an error in a change of substrate of 0.63 eV, against a bar of 0.40 and 1.31 for predicting no change", "least_change_taken_as_resolved": "0.65 eV"}, "hole barrier": {"bar": "missed, with an error in a change of substrate of 0.80 eV, against a bar of 0.40 and 1.71 for predicting no change", "least_change_taken_as_resolved": "0.8 eV"}}, "failed": {"a barrier's change between two metals on one substrate": "an error of 0.44 eV, against a bar of 0.40 and 0.38 for predicting no change", "work of separation": "an error in a change of 1.04 J/m², against a bar of 0.45 and 0.54 for predicting no change"}}, "known_limit": "Against measurements of liquid metals on crystals with a gap, this method's works of separation did worse than predicting no change. They are those of ideal, clean faces, and can be many times the measured ones, above all on diamond, SiC and nitrides.", "warnings": ["Nothing tests how far the two crystals would react in time, or whether this interface could be grown. Other faces, endings or oxygen contents can give very different values."], "caution": "Some of these results are doubtful; see the notes after them.", "substrate": {"formula": "ZrSe2", "space_group": "P-3m1", "lattice_lengths_A": [3.796, 3.796, 6.192], "face": "(0001)", "cells_in_the_ending": 1, "outer_planes_before_relaxing": "Se, Zr at 1.6 Å", "on_the_relaxed_bare_face": "each element's outermost atom lies at a depth of 0.0 Å for Se and 1.6 Å for Zr", "hse06_gap_eV": 0.85, "r2scan_rvv10_gap_without_spin_orbit_coupling_eV": 0.6, "spin_orbit_coupling_included": true, "bare_ionisation_energy_eV": 5.94, "bare_electron_affinity_eV": 5.09}, "film": {"formula": "HfIr3", "space_group": "Pm-3m", "lattice_lengths_A": [3.926, 3.926, 3.926], "face": "(100)", "cells_in_the_ending": 1, "outer_planes_before_relaxing": "HfIr, Ir₂ at 2.0 Å", "on_the_relaxed_bare_face": "each element's outermost atom lies at a depth of 0.0 Å for Ir and 0.0 Å for Hf", "note": "The lattice lengths are the unstrained crystal's, and the bare levels the strained film's.", "bare_work_function_eV": 4.91}, "fit": "5 cells of HfIr₃(100) on 6 of ZrSe₂(0001), with [010] along [11-20], in 74.9 Å² and 132 atoms; the film is strained by +0.5% and −3.3% in the plane and +1.3% along its normal", "values": {"electron_barrier_eV": 0.15, "hole_barrier_eV": 0.69, "work_of_separation_J_per_m2": 1.63, "shortest_distance_across_A": 2.41, "interface_dipole_eV": -0.34}, "standard_errors": {"work_of_separation_J_per_m2": 0.06, "electron_barrier_eV": 0.2, "hole_barrier_eV": 0.2, "interface_dipole_eV": 0.23, "shortest_distance_across_A": 0.01}, "definitions": {"electron_barrier_eV": "The substrate's conduction edge less the Fermi level.", "hole_barrier_eV": "The Fermi level less the substrate's valence edge.", "work_of_separation_J_per_m2": "The energy to part the interface into two relaxed slabs, with the film still strained.", "shortest_distance_across_A": "The shortest distance between an atom of the substrate and one of the film.", "interface_dipole_eV": "How far joining raises the film's levels against the substrate's, from where a common vacuum level puts them.", "standard_errors": "Rough allowances for tied endings, a field in a slab, charge in r²SCAN's bands or a semimetal's gap on the k-mesh. They aren't statistical, and leave out the method's own error."}, "search": ["the learned potential PET-MAD, with D3's dispersion, relaxed 32 placings of 2 pairs of endings, and has a work of separation of 1.84 J/m² for this one", "ZrSe₂ ends, before relaxing and in one cell of its face, in Se, Zr at 1.6 Å", "HfIr₃ ends, before relaxing and in one cell of its face, in HfIr, Ir₂ at 2.0 Å"], "other_endings": ["in the same DFT with HfIr₃ ending in Ir₂, HfIr at 2.0 Å, which ranks 0.13 J/m² behind: electron barrier 0.16 eV, hole barrier 0.68 eV, dipole −0.10 eV and work of separation 1.51 J/m², with a bare work function of 5.16 eV for HfIr₃ and Ir–Se nearest across (its joined cell's furthest atom, of Zr, moved 0.95 Å; less sure, for charge in r²SCAN's own bands)", "another pair of endings ties with the first, in this ranking or in the potential's alone, so its values could have come first"], "bonding": "shortest distance across 2.41 Å (Ir–Se, the film's atom first); contacts within 1.17 times their covalent radii and 0.7 Å of both atoms' shortest: Ir–Se 6.7 per nm² at 2.41–2.55 Å, Hf–Se 6.7 per nm² at 2.70–2.87 Å", "structure": {"cell_A": [[3.796, 0.0, 0.0], [0.0, 19.724, 0.0], [0.0, 0.0, 48.0]], "symbols": "Se Zr Se Se Zr Se Se Zr Se Se Zr Se Se Zr Se Se Zr Se Se Zr Se Se Zr Se Se Zr Se Se Zr Se Se Zr Se Se Zr Se Se Zr Se Se Zr Se Se Zr Se Se Zr Se Se Zr Se Se Zr Se Se Zr Se Se Zr Se Se Zr Se Se Zr Se Se Zr Se Se Zr Se Ir Ir Hf Ir Ir Ir Hf Ir Ir Ir Hf Ir Ir Ir Hf Ir Ir Ir Hf Ir Ir Ir Hf Ir Ir Ir Hf Ir Ir Ir Hf Ir Ir Ir Hf Ir Ir Ir Hf Ir Ir Ir Hf Ir Ir Ir Hf Ir Ir Ir Hf Ir Ir Ir Hf Ir Ir Ir Hf Ir", "substrate_atoms": 72, "positions_from_the_learned_potential_A": [[1.9, 1.1, 7.07], [3.79, 19.72, 8.64], [3.79, 2.19, 10.19], [1.9, 1.1, 13.21], [0.0, 0.0, 14.78], [3.8, 2.19, 16.35], [1.9, 1.1, 19.4], [0.0, 0.0, 20.97], [3.8, 2.19, 22.54], [2.06, 1.12, 25.79], [0.16, 19.69, 27.23], [0.2, 2.19, 28.92], [0.0, 4.38, 7.07], [1.89, 3.28, 8.64], [1.9, 5.48, 10.19], [3.8, 4.38, 13.21], [1.9, 3.29, 14.78], [1.9, 5.48, 16.35], [3.8, 4.38, 19.4], [1.9, 3.29, 20.97], [1.9, 5.48, 22.54], [0.1, 4.21, 25.68], [2.01, 3.4, 27.4], [1.82, 5.81, 28.78], [1.9, 7.67, 7.07], [3.79, 6.57, 8.64], [3.79, 8.77, 10.19], [1.9, 7.67, 13.21], [-0.0, 6.57, 14.78], [3.8, 8.77, 16.35], [1.9, 7.67, 19.4], [-0.0, 6.57, 20.97], [3.8, 8.77, 22.54], [1.84, 7.58, 25.33], [3.74, 6.55, 26.89], [3.71, 8.77, 28.38], [0.0, 10.96, 7.07], [1.89, 9.85, 8.64], [1.9, 12.05, 10.19], [-0.0, 10.96, 13.21], [1.9, 9.86, 14.78], [1.9, 12.05, 16.35], [-0.0, 10.96, 19.4], [1.9, 9.86, 20.97], [1.9, 12.05, 22.54], [3.73, 11.02, 25.36], [1.82, 9.83, 26.78], [1.77, 11.72, 28.79], [1.9, 14.24, 7.07], [3.79, 13.14, 8.64], [3.79, 15.34, 10.19], [1.9, 14.25, 13.21], [-0.0, 13.15, 14.78], [-0.0, 15.34, 16.35], [1.9, 14.25, 19.4], [-0.0, 13.15, 20.97], [-0.0, 15.34, 22.54], [1.89, 14.16, 25.66], [3.76, 12.99, 27.15], [0.32, 15.09, 28.89], [0.0, 17.53, 7.07], [1.89, 16.43, 8.64], [1.9, 18.63, 10.19], [3.8, 17.53, 13.21], [1.9, 16.44, 14.78], [1.9, 18.63, 16.35], [3.8, 17.53, 19.4], [1.9, 16.44, 20.97], [1.9, 18.63, 22.54], [0.24, 17.47, 25.74], [2.16, 16.29, 27.22], [2.05, 18.52, 28.87], [3.23, 14.63, 40.93], [1.33, 16.59, 40.92], [3.23, 16.6, 38.99], [1.33, 14.63, 39.03], [3.23, 14.63, 37.03], [1.33, 16.6, 37.02], [3.22, 16.59, 35.08], [1.33, 14.62, 35.04], [3.21, 14.63, 33.04], [1.31, 16.6, 33.07], [3.2, 16.62, 31.08], [1.3, 14.66, 31.16], [3.23, 10.68, 40.93], [1.33, 12.65, 40.92], [3.23, 12.66, 38.99], [1.33, 10.68, 39.03], [3.23, 10.68, 37.03], [1.33, 12.65, 37.02], [3.23, 12.65, 35.05], [1.33, 10.68, 35.02], [3.25, 10.69, 33.01], [1.34, 12.67, 33.02], [3.24, 12.69, 31.03], [1.36, 10.72, 31.09], [3.23, 6.74, 40.93], [1.33, 8.7, 40.92], [3.23, 8.71, 38.99], [1.33, 6.74, 39.03], [3.23, 6.74, 37.03], [1.33, 8.71, 37.02], [3.23, 8.71, 35.03], [1.33, 6.73, 35.01], [3.25, 6.72, 33.01], [1.34, 8.71, 32.99], [3.26, 8.72, 31.03], [1.36, 6.71, 31.09], [3.23, 2.79, 40.93], [1.33, 4.76, 40.92], [3.23, 4.77, 38.99], [1.33, 2.79, 39.03], [3.23, 2.79, 37.03], [1.33, 4.76, 37.02], [3.23, 4.77, 35.05], [1.33, 2.8, 35.02], [3.21, 2.78, 33.01], [1.34, 4.75, 33.01], [3.23, 4.74, 31.04], [1.31, 2.75, 31.08], [3.23, 18.57, 40.93], [1.33, 0.81, 40.92], [3.23, 0.82, 38.99], [1.33, 18.57, 39.03], [3.23, 18.57, 37.03], [1.33, 0.82, 37.02], [3.22, 0.83, 35.07], [1.32, 18.57, 35.05], [3.22, 18.56, 33.09], [1.31, 0.81, 33.07], [3.2, 0.75, 31.11], [1.31, 18.56, 31.18]], "relaxed_positions_A": [[1.9, 1.1, 7.07], [3.79, 19.72, 8.64], [3.79, 2.19, 10.19], [1.9, 1.1, 13.21], [0.0, 0.0, 14.78], [3.8, 2.19, 16.35], [1.9, 1.1, 19.4], [0.0, 0.0, 20.97], [3.8, 2.19, 22.54], [2.01, 1.13, 25.83], [0.1, 19.72, 27.27], [0.09, 2.21, 28.97], [0.0, 4.38, 7.07], [1.89, 3.28, 8.64], [1.9, 5.48, 10.19], [3.8, 4.38, 13.21], [1.9, 3.29, 14.78], [1.9, 5.48, 16.35], [3.8, 4.38, 19.4], [1.9, 3.29, 20.97], [1.9, 5.48, 22.54], [0.02, 4.22, 25.74], [1.92, 3.44, 27.47], [1.84, 5.84, 28.81], [1.9, 7.67, 7.07], [3.79, 6.57, 8.64], [3.79, 8.77, 10.19], [1.9, 7.67, 13.21], [0.0, 6.57, 14.78], [3.8, 8.77, 16.35], [1.9, 7.67, 19.4], [0.0, 6.57, 20.97], [3.8, 8.77, 22.54], [1.85, 7.58, 25.34], [3.75, 6.59, 26.92], [3.75, 8.8, 28.39], [0.0, 10.96, 7.07], [1.89, 9.85, 8.64], [1.9, 12.05, 10.19], [0.0, 10.96, 13.21], [1.9, 9.86, 14.78], [1.9, 12.05, 16.35], [0.0, 10.96, 19.4], [1.9, 9.86, 20.97], [1.9, 12.05, 22.54], [3.75, 10.98, 25.34], [1.86, 9.85, 26.81], [1.78, 11.78, 28.76], [1.9, 14.24, 7.07], [3.79, 13.14, 8.64], [3.79, 15.34, 10.19], [1.9, 14.25, 13.21], [0.0, 13.15, 14.78], [0.0, 15.34, 16.35], [1.9, 14.25, 19.4], [0.0, 13.15, 20.97], [0.0, 15.34, 22.54], [1.91, 14.2, 25.64], [3.78, 12.99, 27.09], [0.24, 15.02, 28.9], [0.0, 17.53, 7.07], [1.89, 16.43, 8.64], [1.9, 18.63, 10.19], [3.8, 17.53, 13.21], [1.9, 16.44, 14.78], [1.9, 18.63, 16.35], [3.8, 17.53, 19.4], [1.9, 16.44, 20.97], [1.9, 18.63, 22.54], [0.15, 17.47, 25.77], [2.08, 16.31, 27.26], [2.0, 18.5, 28.88], [3.23, 14.64, 40.94], [1.34, 16.6, 40.93], [3.23, 16.61, 39.01], [1.33, 14.64, 39.05], [3.23, 14.64, 37.05], [1.33, 16.61, 37.04], [3.23, 16.6, 35.07], [1.33, 14.62, 35.07], [3.21, 14.65, 33.04], [1.32, 16.61, 33.09], [3.21, 16.64, 31.1], [1.31, 14.68, 31.13], [3.23, 10.69, 40.94], [1.34, 12.66, 40.93], [3.23, 12.67, 39.01], [1.33, 10.69, 39.05], [3.23, 10.69, 37.05], [1.33, 12.66, 37.04], [3.23, 12.66, 35.04], [1.34, 10.69, 35.05], [3.25, 10.7, 33.01], [1.34, 12.67, 33.03], [3.24, 12.69, 31.06], [1.36, 10.72, 31.04], [3.23, 6.75, 40.94], [1.34, 8.72, 40.93], [3.23, 8.72, 39.01], [1.33, 6.75, 39.05], [3.23, 6.75, 37.05], [1.33, 8.72, 37.04], [3.24, 8.72, 35.03], [1.34, 6.75, 35.05], [3.25, 6.73, 33.02], [1.36, 8.73, 33.02], [3.26, 8.72, 31.07], [1.37, 6.74, 31.08], [3.23, 2.8, 40.94], [1.34, 4.77, 40.93], [3.23, 4.78, 39.01], [1.33, 2.8, 39.05], [3.23, 2.8, 37.05], [1.33, 4.77, 37.04], [3.23, 4.78, 35.04], [1.34, 2.81, 35.06], [3.23, 2.8, 33.0], [1.34, 4.76, 33.02], [3.24, 4.76, 31.06], [1.33, 2.77, 31.06], [3.23, 18.58, 40.94], [1.34, 0.83, 40.93], [3.23, 0.83, 39.01], [1.33, 18.58, 39.05], [3.23, 18.58, 37.05], [1.33, 0.83, 37.04], [3.23, 0.84, 35.06], [1.33, 18.58, 35.09], [3.22, 18.57, 33.1], [1.33, 0.83, 33.07], [3.21, 0.76, 31.15], [1.31, 18.57, 31.18]], "largest_force_eV_per_A": 0.069}, "notes_on_the_results": {"warnings": ["The Fermi level has reached r²SCAN's own conduction band, whose carriers hold it back, so the barriers are less sure. The edges are read just behind the relaxed atoms."]}, "run_times": ["structure search with the learned potential PET-MAD and D3 (132 atoms): 206 s on 16 vCPUs (AMD EPYC).", "r²SCAN+rVV10 potentials and edges of a bulk crystal in our DFT code (3 atoms): 6 s on 16 vCPUs (AMD EPYC).", "HSE06 band edges of a bulk crystal in our DFT code (3 atoms): 7 s on 16 vCPUs (AMD EPYC).", "r²SCAN+rVV10 relaxation of a slab in our DFT code, 5 runs (60 to 132 atoms): 53 to 1,529 s each on 16 vCPUs (AMD EPYC, Intel Xeon).", "r²SCAN+rVV10 single point of a slab in our DFT code, 2 runs (132 atoms): 288 to 445 s each on 60 vCPUs (Intel Xeon).", "r²SCAN+rVV10 single point of a slab in our DFT code, 3 runs (60 to 72 atoms): 54 to 114 s each on 16 vCPUs (AMD EPYC, Intel Xeon)."]}